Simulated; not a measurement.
{"material": "R-3c AlF₃(01-12) on P-31m Li₂ZrF₆(10-10)", "family": "junctions of semiconductors and insulators", "design": {"substrate": "Li2ZrF6", "film": "AlF3", "fit": 1}, "method": "One abrupt interface between two stoichiometric slabs in vacuum, at 0 K, with the film strained to the substrate. Indices are on the axes of each space group's standard setting. Each crystal was relaxed beforehand in r²SCAN+rVV10 in VASP. The learned potential PET-MAD ranked its faces and endings, and with D3 chose the arrangement, and but for magnetic metals and some other magnets set the film's thinning and inner displacements and each slab's far face, which DFT holds as they are. r²SCAN+rVV10 in our DFT code (PAW, 480 eV, dipole correction) relaxed up to 6 Å on each side of the interface, and the same atoms of each slab alone, for up to three pairs of endings. The values are those of the pair with the highest work of separation less the cost of its two cuts, which is the potential's less what the bare slabs gain in DFT. Band edges are those of the unstrained bulk crystals in HSE06, plus any spin–orbit shift from r²SCAN in VASP, lined up by the atoms' potentials in each slab's middle, and followed to the interface along any field there.", "check_against_measurements": {"summary": "The valence offsets were compared with published measurements on 103 pairs, whatever face was measured, and the conduction offsets on 40, many of them derived from measured gaps. They were 0.91 and 0.93 eV off (root mean square). Half of the valence offsets were within 0.38 eV, but 19 missed by over 1 eV, and the worst by 3.9 eV. Sorted afterwards, those with a face that is said to be made neutral by a partly filled plane, or with a warning of a field, did no better than predicting no change, and those with a gap of over 6 eV were about 1.2 eV off. The work and the dipole are unchecked. About a fifth of the library was added after this comparison: most of its magnets, ordered alloys and semimetals, every crystal of over 24 atoms, and those with Pr, Nd or a noble gas.", "properties": {"valence offset": {"bar": "missed, with a mean error in a change of 0.92 eV, against a bar of 0.35 and 1.76 for predicting no change", "least_change_taken_as_resolved": "0.95 eV"}, "conduction offset": {"bar": "missed, with a mean error in a change of 0.70 eV, against a bar of 0.35 and 1.42 for predicting no change", "least_change_taken_as_resolved": "0.95 eV"}}}, "known_limit": "Our DFT code often warns that a k-mesh, which is shifted off Γ, lacks the crystal's symmetry. For 107 bulk crystals with that warning, the HSE06 gaps were within 0.1 eV of VASP's. Its effect on the slabs is untested.", "warnings": ["Nothing tests how far the two crystals would react in time, or whether this interface could be grown. Other faces, endings or oxygen contents can give very different values."], "caution": "Some of these results are doubtful; see the notes after them.", "substrate": {"formula": "Li2ZrF6", "space_group": "P-31m", "lattice_lengths_A": [4.905, 4.905, 4.611], "face": "(10-10)", "cells_in_the_ending": 1, "outer_planes_before_relaxing": "LiF₂, ZrF₂ at 1.4 Å, LiF₂ at 2.8 Å", "on_the_relaxed_bare_face": "each element's outermost atom lies at a depth of 0.0 Å for F, 0.2 Å for Li and 1.4 Å for Zr", "hse06_gap_eV": 8.98, "r2scan_rvv10_gap_without_spin_orbit_coupling_eV": 7.45, "spin_orbit_coupling_included": true, "bare_ionisation_energy_eV": 10.41, "bare_electron_affinity_eV": 1.42}, "film": {"formula": "AlF3", "space_group": "R-3c", "lattice_lengths_A": [4.795, 4.795, 12.48], "face": "(01-12)", "cells_in_the_ending": 1, "outer_planes_before_relaxing": "F, F₂ at 1.4 Å, Al₂ at 1.7 Å, F₂ at 2.1 Å (the cut goes through a plane of F₂, and leaves it partly filled, with F)", "on_the_relaxed_bare_face": "each element's outermost atom lies at a depth of 0.0 Å for F and 1.5 Å for Al", "note": "The lattice lengths are the unstrained crystal's, and the bare levels the strained film's.", "hse06_gap_eV": 10.75, "r2scan_rvv10_gap_without_spin_orbit_coupling_eV": 9.22, "spin_orbit_coupling_included": false, "bare_ionisation_energy_eV": 13.57, "bare_electron_affinity_eV": 2.82}, "fit": "1 cell of AlF₃(01-12) on 1 of Li₂ZrF₆(10-10), with [2-1-10] along [0001], in 22.6 Å² and 93 atoms; the film is strained by −1.8% and −3.9% in the plane and −0.6% along its normal", "values": {"valence_offset_eV": -1.13, "conduction_offset_eV": 0.63, "work_of_separation_J_per_m2": 0.95, "shortest_distance_across_A": 1.82, "interface_dipole_eV": 2.03, "alignment": "straddling (type I), with the lower conduction edge in Li₂ZrF₆ and the higher valence edge in Li₂ZrF₆"}, "standard_errors": {}, "definitions": {"valence_offset_eV": "The film's valence edge less the substrate's.", "conduction_offset_eV": "The film's conduction edge less the substrate's.", "work_of_separation_J_per_m2": "The energy to part the interface into two relaxed slabs, with the film still strained.", "shortest_distance_across_A": "The shortest distance between an atom of the substrate and one of the film.", "interface_dipole_eV": "How far joining raises the film's levels against the substrate's, from where a common vacuum level puts them."}, "search": ["the learned potential PET-MAD, with D3's dispersion, relaxed 32 placings, and has a work of separation of 0.96 J/m² for this one", "Li₂ZrF₆ ends, before relaxing and in one cell of its face, in LiF₂, ZrF₂ at 1.4 Å, LiF₂ at 2.8 Å", "AlF₃ ends, before relaxing and in one cell of its face, in F, F₂ at 1.4 Å, Al₂ at 1.7 Å, F₂ at 2.1 Å (the cut goes through a plane of F₂, and leaves it partly filled, with F)"], "other_endings": [], "bonding": "shortest distance across 1.82 Å (Al–F, the film's atom first); contacts within 1.17 times their covalent radii and 0.7 Å of both atoms' shortest: Al–F 4.4 per nm² at 1.82 Å, F–Li 4.4 per nm² at 2.07 Å, F–Zr 4.4 per nm² at 2.21 Å", "structure": {"cell_A": [[4.611, 0.0, 0.0], [0.0, 4.905, 0.0], [0.0, 0.0, 56.0]], "symbols": "F F Li Zr F F Li F F F F Li Zr F F Li F F F F Li Zr F F Li F F F F Li Zr F F Li F F F F Li Zr F F Li F F F F F Al Al F F F F F F Al Al F F F F F F Al Al F F F F F F Al Al F F F F F F Al Al F F F F F F Al Al F F F", "substrate_atoms": 45, "positions_from_the_learned_potential_A": [[1.22, 0.96, 7.5], [3.38, 3.94, 7.5], [4.61, 2.46, 7.66], [2.3, 0.0, 8.89], [3.54, 1.6, 8.92], [1.07, 3.3, 8.92], [4.61, 2.46, 10.39], [3.48, 4.09, 10.33], [1.12, 0.81, 10.33], [1.12, 3.27, 11.78], [3.49, 1.64, 11.78], [4.61, 4.91, 11.77], [2.31, 2.45, 13.21], [3.5, 4.09, 13.21], [1.11, 0.82, 13.21], [0.0, 0.0, 14.62], [3.5, 1.63, 14.62], [1.11, 3.27, 14.62], [1.11, 0.82, 16.04], [3.5, 4.09, 16.04], [0.0, 2.45, 16.04], [2.31, 4.91, 17.45], [3.5, 1.64, 17.45], [1.11, 3.27, 17.45], [0.0, 2.45, 18.87], [3.5, 4.09, 18.87], [1.11, 0.82, 18.87], [1.11, 3.27, 20.29], [3.5, 1.63, 20.29], [0.0, 4.91, 20.29], [2.31, 2.45, 21.7], [3.5, 4.09, 21.7], [1.11, 0.82, 21.7], [4.61, 0.0, 23.16], [3.55, 1.66, 23.07], [1.13, 3.27, 23.14], [1.21, 0.75, 24.52], [3.49, 4.16, 24.79], [0.03, 2.47, 24.5], [2.23, 0.11, 26.12], [3.31, 1.77, 25.69], [1.19, 3.23, 26.1], [4.42, 2.32, 27.08], [3.38, 3.78, 27.87], [0.44, 0.59, 26.89], [3.4, 2.27, 48.5], [0.9, 1.41, 47.23], [0.39, 3.91, 47.28], [4.02, 2.41, 46.95], [1.67, 4.89, 46.59], [2.62, 3.44, 46.39], [3.16, 0.89, 46.37], [1.08, 0.11, 44.97], [4.54, 2.56, 45.11], [3.14, 4.21, 43.75], [2.55, 1.75, 43.75], [1.71, 0.25, 43.28], [4.01, 2.7, 43.37], [0.25, 1.2, 42.91], [0.84, 3.65, 42.91], [3.46, 2.8, 41.6], [2.24, 0.35, 41.6], [0.84, 1.96, 40.28], [0.25, 4.41, 40.28], [4.0, 2.9, 39.88], [1.7, 0.45, 39.88], [2.56, 3.85, 39.48], [3.14, 1.4, 39.48], [1.16, 0.55, 38.16], [4.55, 3.0, 38.16], [3.15, 4.6, 36.85], [2.56, 2.15, 36.85], [1.7, 0.64, 36.44], [4.0, 3.1, 36.44], [0.25, 1.59, 36.04], [0.84, 4.04, 36.04], [3.46, 3.19, 34.73], [2.24, 0.74, 34.73], [0.86, 2.41, 33.44], [0.24, 4.86, 33.42], [4.01, 3.34, 33.01], [1.7, 0.89, 33.02], [2.55, 4.29, 32.59], [3.16, 1.83, 32.6], [1.13, 1.07, 31.3], [4.59, 3.47, 31.29], [3.19, 0.27, 30.12], [2.57, 2.72, 30.05], [1.75, 1.2, 29.61], [4.0, 3.69, 29.59], [0.31, 2.19, 29.08], [0.87, 4.61, 29.21], [2.49, 1.25, 27.99]], "relaxed_positions_A": [[1.22, 0.96, 7.5], [3.38, 3.94, 7.5], [4.61, 2.46, 7.66], [2.3, 0.0, 8.89], [3.54, 1.6, 8.92], [1.07, 3.3, 8.92], [4.61, 2.46, 10.39], [3.48, 4.09, 10.33], [1.12, 0.81, 10.33], [1.12, 3.27, 11.78], [3.49, 1.64, 11.78], [4.61, 4.91, 11.77], [2.31, 2.45, 13.21], [3.5, 4.09, 13.21], [1.11, 0.82, 13.21], [0.0, 0.0, 14.62], [3.5, 1.63, 14.62], [1.11, 3.27, 14.62], [1.11, 0.82, 16.04], [3.5, 4.09, 16.04], [0.0, 2.45, 16.04], [2.31, 4.91, 17.45], [3.5, 1.64, 17.45], [1.11, 3.27, 17.45], [0.0, 2.45, 18.87], [3.5, 4.09, 18.87], [1.11, 0.82, 18.87], [1.11, 3.27, 20.29], [3.5, 1.63, 20.29], [0.0, 4.91, 20.29], [2.31, 2.45, 21.7], [3.5, 4.09, 21.7], [1.11, 0.82, 21.7], [4.61, 0.01, 23.16], [3.54, 1.66, 23.07], [1.13, 3.27, 23.14], [1.21, 0.76, 24.52], [3.49, 4.16, 24.78], [0.02, 2.47, 24.49], [2.23, 0.11, 26.11], [3.31, 1.77, 25.69], [1.19, 3.23, 26.09], [4.42, 2.32, 27.08], [3.38, 3.77, 27.88], [0.44, 0.59, 26.89], [3.41, 2.27, 48.51], [0.9, 1.42, 47.23], [0.4, 3.92, 47.28], [4.02, 2.42, 46.96], [1.67, 4.9, 46.6], [2.62, 3.45, 46.4], [3.16, 0.9, 46.38], [1.09, 0.12, 44.97], [4.55, 2.57, 45.11], [3.15, 4.22, 43.75], [2.56, 1.76, 43.75], [1.71, 0.26, 43.29], [4.02, 2.71, 43.37], [0.26, 1.21, 42.92], [0.84, 3.66, 42.92], [3.47, 2.81, 41.6], [2.25, 0.36, 41.6], [0.85, 1.96, 40.29], [0.26, 4.42, 40.29], [4.01, 2.91, 39.89], [1.7, 0.46, 39.89], [2.56, 3.85, 39.48], [3.15, 1.4, 39.48], [1.16, 0.55, 38.17], [4.55, 3.0, 38.17], [3.15, 4.61, 36.86], [2.56, 2.16, 36.86], [1.7, 0.65, 36.45], [4.01, 3.1, 36.45], [0.26, 1.6, 36.05], [0.84, 4.05, 36.05], [3.47, 3.2, 34.73], [2.25, 0.75, 34.73], [0.86, 2.41, 33.44], [0.24, 4.86, 33.42], [4.01, 3.35, 33.02], [1.7, 0.9, 33.02], [2.55, 4.29, 32.6], [3.16, 1.84, 32.61], [1.14, 1.07, 31.31], [4.58, 3.47, 31.3], [3.19, 0.26, 30.12], [2.58, 2.71, 30.05], [1.75, 1.2, 29.62], [4.0, 3.68, 29.59], [0.32, 2.19, 29.09], [0.87, 4.6, 29.22], [2.49, 1.24, 27.99]], "largest_force_eV_per_A": 0.061}, "notes_on_the_results": {"warnings": ["AlF₃'s bare levels, and so the dipole, are those of its partly filled plane, and may be far from a real surface's. So may the line-up, where the crystals hardly bond."]}, "run_times": ["structure search with the learned potential PET-MAD and D3 (93 atoms): 243 s on 16 vCPUs (AMD EPYC).", "r²SCAN+rVV10 potentials and edges of a bulk crystal in our DFT code, 2 runs (8 to 9 atoms): 6 to 9 s each on 16 vCPUs (AMD EPYC).", "HSE06 band edges of a bulk crystal in our DFT code, 2 runs (8 to 9 atoms): 6 to 10 s each on 16 vCPUs (AMD EPYC, Intel Xeon).", "r²SCAN+rVV10 relaxation of a slab in our DFT code, 3 runs (45 to 93 atoms): 27 to 133 s each on 16 vCPUs (AMD EPYC, Intel Xeon).", "r²SCAN+rVV10 single point of a slab in our DFT code, 3 runs (45 to 93 atoms): 16 to 48 s each on 16 vCPUs (AMD EPYC)."]}